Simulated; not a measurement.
{"formula": "La6MnSn2S14", "space_group": "P3", "property": "surface energy and band edges", "of": {"face": "(1 0 -1 1)", "terminations": ["LaS (out of LaS2), with S at 0.13 Å beneath it as cut", "S (out of LaS2), with La at 0.16 Å beneath it as cut"]}, "method": {"name": "r²SCAN on a slab", "program": "dft"}, "notes": ["The cut shares one plane's atoms unevenly between the two sides, and a face that ends in a whole plane can have very different values.", "The cut breaks 15.2 La–S (2.96 to 3.44 Å) bonds per nm², for the two new faces together.", "The slab's two sides differ, so its energy and stress are their means, and any pair of numbers is in the order of the terminations.", "The slab is bare and stoichiometric. A learned potential (PET-OMat) chose its cut.", "The values leave out spin–orbit coupling.", "The remaining notes are on the crystal's structure and ground state.", "r²SCAN can choose the wrong magnetic order, or give one to a crystal that really has none."], "caution": "Some of these results are doubtful; see the notes after them.", "values": {"mean_surface_energy_J_per_m2": null, "ionisation_energy_eV": null, "electron_affinity_eV": null}, "structure": {"cell": {"a": 10.364, "c": 6.05}, "sites": [["La", "3d", 0.1338, 0.3559, 0], ["La", "3d", 0.3573, 0.2248, 0.4958], ["Mn", "1a", 0, 0, 0.7218], ["Sn", "1b", "1/3", "2/3", 0.578], ["Sn", "1c", "2/3", "1/3", 0.0703], ["S", "1b", "1/3", "2/3", 0.189], ["S", "1c", "2/3", "1/3", 0.6821], ["S", "3d", 0.0921, 0.2451, 0.4837], ["S", "3d", 0.092, 0.5755, 0.7423], ["S", "3d", 0.2443, 0.15, 0.9537], ["S", "3d", 0.5145, 0.0924, 0.236]], "relaxed_in": "r²SCAN", "starting_structure": "a guess, made by putting other elements into another crystal's structure, and relaxing or resizing it with learned potentials", "slab": {"atoms": 92, "thickness_A": 20.1, "surface_cell": {"a": 10.36, "b": 12.0, "gamma": 115.6}}}, "ground_state": {"method": "r²SCAN", "program": "dft", "energy_above_hull_meV_per_atom": 0, "magnetic_order": "ferromagnetic", "kind_of_order_is_decided_in_this_method": false}, "notes_on_the_results": {"notes": ["As cut, the slab has an electric field inside, from a polar cut or from charge that passes between its sides, and it wasn't relaxed. Another termination of this face needn't have one. Such a field tilts a slab's levels, and makes its energy depend on its thickness. So its figures are unreliable, and none is given as a value.", "The remaining notes are on the crystal's structure and ground state.", "The magnetic order is undecided, since the lowest states are too close to rank with confidence.", "The gap depends on the order: in r²SCAN and on the same k-points, another state, with opposed spins and no net moment, has a gap that is 0.14 eV wider.", "Without a U, the gap in r²SCAN of a compound with moments on an open d shell can be several times too narrow."], "on_the_method": {"known_error": "None applies, since it gives no value."}}, "run_times": {"this_property": ["The learned potential PET-OMat, first guess at the structure, which DFT may not use (23 atoms): 7 s on 4 vCPUs (AMD EPYC).", "The learned potential PET-OMat, screening and relaxations of candidate slabs, 5 runs: from 65 s (at most 96 atoms, 1 face) to 4.1 min (at most 96 atoms, 12 faces) on 16 vCPUs, summing to 11 min.", "r²SCAN single point, 20 runs (spin-polarised): from 23 s (23 atoms, 54 k-points) to 7.2 min (138 atoms, 4 k-points, cell with vacuum) on 16 vCPUs (AMD EPYC), summing to 50 min.", "r²SCAN single point, 4 runs (23 atoms, spin-polarised): from 26 s (16 k-points) to 61 s (24 k-points) on 4 vCPUs (AMD EPYC), summing to 3.1 min.", "r²SCAN single point, 8 runs (spin-polarised): from 4.7 min (46 atoms, 240 k-points) to 33 min (138 atoms, 30 k-points, cell with vacuum) on 32 vCPUs, summing to 1.9 h.", "r²SCAN relaxation in a fixed cell, 6 runs (spin-polarised, cell with vacuum): from 65 s (46 atoms, 6 k-points, 6 steps) to 4.9 min (92 atoms, 2 k-points, 11 steps) on 16 vCPUs (AMD EPYC), summing to 17 min.", "r²SCAN relaxation in a fixed cell (92 atoms, 12 k-points, spin-polarised, cell with vacuum, 6 steps): 7.0 min on 32 vCPUs (AMD EPYC).", "r²SCAN single point with band energies (69 atoms, 8 k-points, bands at 17 k-points, spin-polarised, cell with vacuum): 3.5 min on 16 vCPUs (AMD EPYC).", "r²SCAN single point with band energies (23 atoms, 16 k-points, bands at 1 k-point, spin-polarised): 27 s on 4 vCPUs (AMD EPYC).", "HSE06 single point with band energies (23 atoms, 16 k-points, bands at 2 k-points, spin-polarised): 2.6 min on 16 vCPUs (AMD EPYC).", "HSE06 single point, 2 runs (46 atoms, 4 k-points, spin-polarised, cell with vacuum): 2.3 to 4.9 min each on 16 vCPUs (AMD EPYC).", "r²SCAN relaxation in a fixed cell, unfinished (138 atoms, 12 k-points, spin-polarised, cell with vacuum): 12 h on 32 vCPUs (AMD EPYC).", "Together these used 462 vCPU-hours.", "These runs were for 7 cuts of its faces together."]}}